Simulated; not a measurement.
{"title": "Ordered monolayers of R–SH (R = 1H,1H,2H,2H-perfluorodecyl) on bare Ti(0001)", "method": "Plane-wave PAW DFT in VASP 6.6.1, at 0 K with no vibrations. rev-vdW-DF2 relaxed the structures, and r²SCAN+rVV10, optB88-vdW and BEEF-vdW are single points on those. The three vdW-DFs use VASP's recommended PAW datasets at 500 eV, and r²SCAN+rVV10 harder ones at 600 eV. The single points have real-space projectors, a dipole correction and on a metal a finer mesh of k-points than the relaxations. Smearing is Gaussian, of 0.15 eV on a metal and otherwise 0.03, and energies are extrapolated to none. At each density, rigid molecules with extended chains were packed from random starts, the learned potential PET-MAD-S with D3 relaxed and varied the best of those, and DFT relaxed the lowest few. The free molecule is the lowest of up to four conformers, with its chain extended.", "known_errors": "This kind of calculation missed our marks against measured monolayers, each of which was compared at its measured density, or else at the one with the lowest energy per molecule. For 33 layers the change of work function was off by 0.5 to 0.6 eV (69 to 87%, by the functional), mostly too negative, which is about as poor as guessing one value. Only 8 of those were measured from a clean face, and there rev-vdW-DF2 was off by 0.4 eV (56%). The tilts of 22 were off by 23° (109%), mostly too large. The thicknesses of 13 were off by 18%, and the densities of 18 by 19%, both mostly too small. The energies are unchecked. A second, harder search of 55 random layers found a packing over 0.1 eV lower for 3 of them, by up to 0.3 eV (16%). It moved their changes of work function, which depend strongly on the packing, by about 0.14 eV (12%) on average, and by up to 1.6 eV. Finer k-points moved 16 layers' energies by at most 0.02 eV (0.3% on average). The layer is a perfect crystal with at most three molecules in its cell, on a flat face. So small a cell can space the heads unevenly, which overstates a layer's crowding. A real layer has disordered chains, domains and pinholes, and may rebuild the face, as thiolates do on Cu, Ag and Au by binding adatoms. The search started from the stated form of the head, with acidic protons free to move, so another form may be lower. No barrier to forming the layer, or to its falling apart, was calculated. The energies leave out the entropy that a gas loses on binding, and any solvent, so they don't by themselves say which density forms. ", "face": {"name": "bare Ti(0001)", "made": "The slab was cut from the bulk crystal, with 4 atomic layers. The lowest 2 are held at the bulk's places. It keeps the lattice constants of r²SCAN+rVV10, and was relaxed again in each layer's own cell.", "caveat": "This slab's lowest state is magnetic in r²SCAN+rVV10, and more weakly so in RPBE, which wasn't checked against a measurement. The values here are with no spin."}, "molecule": {"formula": "C₁₀H₅F₁₇S", "smiles": "SCCC(F)(F)C(F)(F)C(F)(F)C(F)(F)C(F)(F)C(F)(F)C(F)(F)C(F)(F)F", "R": "1H,1H,2H,2H-perfluorodecyl"}, "equation": "R–SH → RS* + ½ H₂", "notation": "* marks what is on the face, and a negative energy is downhill from the clean face and the gas. A tilt is from the face's normal, and the thickness runs from the clean face's highest atom to each molecule's highest, both other than H, and is averaged over the cell's molecules. The change of work function is that of the vacuum level over the face, against that under the slab.", "layers": [{"molecules_per_nm²": 3.37, "area_per_molecule_Å²": 29.7, "molecules_in_the_cell": 1, "k_points": "7×8", "energy_of_the_equation_per_molecule_eV": {"rev-vdW-DF2": -3.34, "r²SCAN+rVV10": -3.76, "optB88-vdW": -3.83, "BEEF-vdW": -3.13}, "energy_per_area_in_rev-vdW-DF2_eV_per_nm²": -11.2, "change_of_work_function_eV": {"rev-vdW-DF2": -1.46, "r²SCAN+rVV10": -1.73, "optB88-vdW": -1.44, "BEEF-vdW": -1.35}, "work_function_of_the_clean_slab_eV": {"rev-vdW-DF2": 4.58, "r²SCAN+rVV10": 4.62, "optB88-vdW": 4.58, "BEEF-vdW": 4.53}, "tilt_of_each_tail_degrees": [33], "thickness_Å": 13.4, "gauche_bonds_within_the_cell's_tails": 1, "each_molecule's_bonds_to_the_face_Å": ["S–Ti 2.36, S–Ti 2.37, S–Ti 2.70, S–Ti 2.87"], "packings_relaxed_with_the_potential": 63, "doubts": ["Some of these results are doubtful; see the notes after them."], "notes_on_the_results": {"doubts": ["A run with spin in rev-vdW-DF2, on the relaxations' k-points, kept 2.3 μB a cell, which the values leave out."]}}, {"molecules_per_nm²": 2.69, "area_per_molecule_Å²": 37.1, "molecules_in_the_cell": 1, "k_points": "6×9", "energy_of_the_equation_per_molecule_eV": {"rev-vdW-DF2": -3.6, "r²SCAN+rVV10": -4.02, "optB88-vdW": -4.07, "BEEF-vdW": -3.44}, "energy_per_area_in_rev-vdW-DF2_eV_per_nm²": -9.7, "change_of_work_function_eV": {"rev-vdW-DF2": -0.89, "r²SCAN+rVV10": -1.08, "optB88-vdW": -0.88, "BEEF-vdW": -0.8}, "work_function_of_the_clean_slab_eV": {"rev-vdW-DF2": 4.56, "r²SCAN+rVV10": 4.62, "optB88-vdW": 4.58, "BEEF-vdW": 4.53}, "tilt_of_each_tail_degrees": [49], "thickness_Å": 11.6, "gauche_bonds_within_the_cell's_tails": 1, "each_molecule's_bonds_to_the_face_Å": ["S–Ti 2.36, S–Ti 2.36, S–Ti 2.69, S–Ti 3.02"], "packings_relaxed_with_the_potential": 67, "DFT's_other_packings_above_it_eV_per_molecule": [0.14, 0.24], "doubts": ["Some of these results are doubtful; see the notes after them."], "notes_on_the_results": {"doubts": ["A run with spin in rev-vdW-DF2, on the relaxations' k-points, kept 2.5 μB a cell, which the values leave out."]}}, {"molecules_per_nm²": 2.25, "area_per_molecule_Å²": 44.5, "molecules_in_the_cell": 1, "k_points": "6×7", "energy_of_the_equation_per_molecule_eV": {"rev-vdW-DF2": -3.64, "r²SCAN+rVV10": -4.06, "optB88-vdW": -4.05, "BEEF-vdW": -3.48}, "energy_per_area_in_rev-vdW-DF2_eV_per_nm²": -8.2, "change_of_work_function_eV": {"rev-vdW-DF2": -0.78, "r²SCAN+rVV10": -0.97, "optB88-vdW": -0.77, "BEEF-vdW": -0.68}, "work_function_of_the_clean_slab_eV": {"rev-vdW-DF2": 4.57, "r²SCAN+rVV10": 4.63, "optB88-vdW": 4.58, "BEEF-vdW": 4.53}, "tilt_of_each_tail_degrees": [59], "thickness_Å": 10.7, "gauche_bonds_within_the_cell's_tails": 0, "each_molecule's_bonds_to_the_face_Å": ["S–Ti 2.37, S–Ti 2.38, S–Ti 2.64, S–Ti 2.76"], "packings_relaxed_with_the_potential": 72, "DFT's_other_packings_above_it_eV_per_molecule": [0.07, 0.15], "doubts": ["Some of these results are doubtful; see the notes after them."], "notes_on_the_results": {"doubts": ["A run with spin in rev-vdW-DF2, on the relaxations' k-points, kept 3.7 μB a cell, which the values leave out."]}}], "between_the_densities": {"molecules_per_nm²_with_the_lowest_energy_per_molecule": {"rev-vdW-DF2": 2.25, "r²SCAN+rVV10": 2.25, "optB88-vdW": 2.69, "BEEF-vdW": 2.25}, "one_density_is_within_0.05_eV_of_the_lowest_in_every_method": true, "energy_of_each_added_molecule_eV": {"from 2.25 to 2.69 per nm²": {"rev-vdW-DF2": -3.4, "r²SCAN+rVV10": -3.8, "optB88-vdW": -4.1, "BEEF-vdW": -3.2}, "from 2.69 to 3.37 per nm²": {"rev-vdW-DF2": -2.3, "r²SCAN+rVV10": -2.7, "optB88-vdW": -2.9, "BEEF-vdW": -1.9}}, "note": "An added molecule's energy is a small difference between two layers, which magnifies their errors several times."}, "structure_of_one_layer": {"molecules_per_nm²": 3.37, "cell_Å": [[-5.855, 0.0, 0.0], [0.0, -5.071, 0.0], [0.0, 0.0, 42.0]], "atoms_Å": ["Ti -4.39 -0.85 1.00 held", "Ti -2.93 -1.69 3.31 held", "Ti -4.34 -0.94 5.70", "Ti -2.75 -1.87 7.71", "Ti -1.46 -0.85 1.00 held", "Ti 0.00 -1.69 3.31 held", "Ti -1.27 -0.75 5.72", "Ti -5.70 -1.65 8.01", "Ti -2.93 -3.38 1.00 held", "Ti -1.46 -4.23 3.31 held", "Ti -2.91 -3.52 5.61", "Ti -1.56 -4.24 7.98", "Ti 0.00 -3.38 1.00 held", "Ti -4.39 -4.23 3.31 held", "Ti -6.01 -3.27 5.67", "Ti -4.57 -4.11 7.73", "S -3.69 -5.57 9.38", "C -3.70 -5.97 11.20", "C -3.28 -4.88 12.18", "C -1.83 -4.47 12.04", "F -1.68 -3.63 10.94", "F -1.01 -5.56 11.80", "C -1.21 -3.67 13.24", "F -2.12 -2.70 13.61", "F -0.08 -3.04 12.78", "C -0.80 -4.48 14.52", "F -1.94 -5.01 15.06", "F 0.03 -5.49 14.15", "C -0.06 -3.63 15.62", "F -0.89 -2.63 16.03", "F 1.07 -3.09 15.07", "C 0.38 -4.46 16.89", "F -0.73 -4.97 17.48", "F 1.19 -5.48 16.48", "C 1.18 -3.62 17.96", "F 2.29 -3.09 17.37", "F 0.38 -2.61 18.40", "C 1.66 -4.45 19.20", "F 2.48 -5.46 18.78", "F 0.57 -4.98 19.83", "C 2.46 -3.63 20.28", "F 1.70 -2.64 20.80", "F 2.81 -4.48 21.27", "F 3.58 -3.10 19.75", "H -3.05 -6.85 11.28", "H -4.73 -6.27 11.42", "H -3.44 -5.26 13.21", "H -3.89 -3.98 12.07"]}, "run_times": ["rev-vdW-DF2 relaxation of a molecule in VASP, with the learned potential PET-MAD-S choosing the steps, 2 runs (33 atoms): 560 to 885 s each on 32 vCPUs (AMD EPYC).", "single points of a molecule in VASP, in rev-vdW-DF2, optB88-vdW, BEEF-vdW (33 atoms): 979 s on 32 vCPUs (AMD EPYC).", "single points of a molecule in VASP, in r²SCAN+rVV10 (33 atoms): 434 s on 32 vCPUs (AMD EPYC).", "rev-vdW-DF2 relaxation of a molecule in VASP, with the learned potential PET-MAD-S choosing the steps (2 atoms): 160 s on 8 vCPUs (AMD EPYC).", "single points of a molecule in VASP, in rev-vdW-DF2, optB88-vdW, BEEF-vdW (2 atoms): 206 s on 8 vCPUs (AMD EPYC).", "single points of a molecule in VASP, in r²SCAN+rVV10 (2 atoms): 183 s on 8 vCPUs (AMD EPYC).", "search over packings with the learned potential PET-MAD-S and D3, 3 runs (48 to 56 atoms): 205 to 295 s each on 16 vCPUs (Intel Xeon).", "rev-vdW-DF2 relaxation in VASP, with the learned potential PET-MAD-S choosing the steps, 8 runs (16 to 48 atoms): 787 to 6,318 s each on 16 vCPUs (AMD EPYC).", "single points in VASP, in rev-vdW-DF2, optB88-vdW, BEEF-vdW, 5 runs (16 to 48 atoms): 2,045 to 7,283 s each on 16 vCPUs (AMD EPYC, Intel Xeon).", "single points in VASP, in r²SCAN+rVV10, 6 runs (16 to 56 atoms): 3,545 to 12,490 s each on 32 vCPUs (AMD EPYC, Intel Xeon).", "single points in VASP, in rev-vdW-DF2, with spin (48 atoms): 2,458 s on 16 vCPUs (AMD EPYC).", "rev-vdW-DF2 relaxation in VASP, with the learned potential PET-MAD-S choosing the steps, 6 runs (52 to 56 atoms): 3,972 to 10,513 s each on 32 vCPUs (AMD EPYC, Intel Xeon).", "single points in VASP, in rev-vdW-DF2, optB88-vdW, BEEF-vdW, 3 runs (52 to 56 atoms): 3,339 to 6,203 s each on 32 vCPUs (AMD EPYC).", "single points in VASP, in rev-vdW-DF2, with spin, 2 runs (52 to 56 atoms): 2,193 to 2,681 s each on 32 vCPUs (AMD EPYC)."]}